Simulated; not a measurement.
{"material": "Im-3m Na(110) on Pmc2₁ InGaN₂(110) [wurtzite (10-10)]", "family": "metals on semiconductors and insulators", "design": {"substrate": "InGaN2", "film": "Na", "fit": 1}, "method": "One abrupt interface between two stoichiometric slabs in vacuum, at 0 K, with the film strained to the substrate. Indices are on the axes of each space group's standard setting. Each crystal was relaxed beforehand in r²SCAN+rVV10 in VASP. The learned potential PET-MAD ranked its faces and endings, and with D3 chose the arrangement, and but for magnetic metals and some other magnets set the film's thinning and inner displacements and each slab's far face, which DFT holds as they are. r²SCAN+rVV10 in our DFT code (PAW, 480 eV, dipole correction) relaxed up to 6 Å on each side of the interface, and the same atoms of each slab alone, for up to three pairs of endings. The values are those of the pair with the highest work of separation less the cost of its two cuts, which is the potential's less what the bare slabs gain in DFT. Band edges are those of the unstrained bulk crystals in HSE06, plus any spin–orbit shift from r²SCAN in VASP, lined up by the atoms' potentials in each slab's middle, and followed to the interface along any field there.", "check_against_measurements": {"summary": "The barriers were compared with published measurements on 249 pairs, whatever face was measured and with a pair's two barriers related by its measured gap, and were 0.45 eV off for electrons and 0.53 for holes (root mean square), with the largest misses on wide gaps. Their differences between two substrates under one metal beat predicting none, though for electrons only narrowly without the gaps of over 5 eV, but those between two metals on one substrate didn't: they were 0.44 eV off against 0.38, though 70% of those measured at 0.2 eV or more had the right sign. The works were compared with those of 62 pairs, mostly from liquid drops on ceramics or glass and then raised by 28% (the median by which the solid metals' calculated surface energies exceed their liquids' measured surface tensions), and were 0.76 J/m² too high on average, most of all on nitrides, SiC and diamond, and their differences were worse than predicting none (1.04 against 0.54 J/m²). The dipole is unchecked. Where two metals' barriers were calculated to differ by 0.65 eV or more, the measured difference was typically a third of that, so a ranking of metals is the calculation's, and may not hold in real contacts. The 25 electron barriers that were calculated at 0.6 eV or less, with 1.5 eV or more for holes, were 0.5 eV too low on average. About a fifth of the library was added after this comparison: most of its magnets, ordered alloys and semimetals, every crystal of over 24 atoms, and those with Pr, Nd or a noble gas. Eleven electron barriers with those metals, seven of them Cr's, were then 0.77 eV off, or 0.43 without Cr on BN, which was 2.2 eV too low. Three more were stopped unfinished.", "properties": {"electron barrier": {"bar": "missed, with an error in a change of substrate of 0.63 eV, against a bar of 0.40 and 1.31 for predicting no change", "least_change_taken_as_resolved": "0.65 eV"}, "hole barrier": {"bar": "missed, with an error in a change of substrate of 0.80 eV, against a bar of 0.40 and 1.71 for predicting no change", "least_change_taken_as_resolved": "0.8 eV"}}, "failed": {"a barrier's change between two metals on one substrate": "an error of 0.44 eV, against a bar of 0.40 and 0.38 for predicting no change", "work of separation": "an error in a change of 1.04 J/m², against a bar of 0.45 and 0.54 for predicting no change"}}, "known_limit": "Against measurements of liquid metals on crystals with a gap, this method's works of separation did worse than predicting no change. They are those of ideal, clean faces, and can be many times the measured ones, above all on diamond, SiC and nitrides.", "warnings": ["InGaN₂ is a small ordered cell, which stands for a crystal whose mixed atoms are usually disordered. Its gap and band edges may differ from a random one's by a few tenths of an eV.", "Nothing tests how far the two crystals would react in time, or whether this interface could be grown. Other faces, endings or oxygen contents can give very different values."], "caution": "Some of these results are doubtful; see the notes after them.", "substrate": {"formula": "InGaN2", "space_group": "Pmc2_1", "lattice_lengths_A": [3.341, 5.848, 5.45], "face": "(110)", "cells_in_the_ending": 1, "outer_planes_before_relaxing": "InGaN₂, InGaN₂ at 1.0 Å, InGaN₂ at 3.0 Å", "on_the_relaxed_bare_face": "each element's outermost atom lies at a depth of 0.0 Å for N, 0.1 Å for In and 0.4 Å for Ga", "hse06_gap_eV": 1.59, "r2scan_rvv10_gap_without_spin_orbit_coupling_eV": 0.82, "spin_orbit_coupling_included": true, "bare_ionisation_energy_eV": 5.95, "bare_electron_affinity_eV": 4.36}, "film": {"formula": "Na", "space_group": "Im-3m", "lattice_lengths_A": [4.183, 4.183, 4.183], "face": "(110)", "cells_in_the_ending": 1, "outer_planes_before_relaxing": "Na, Na at 3.0 Å", "note": "The lattice lengths are the unstrained crystal's, and the bare levels the strained film's.", "bare_work_function_eV": 3.01}, "fit": "6 cells of Na(110) on 2 of InGaN₂(110), with [3-3-1] along [1-11], in 73.4 Å² and 152 atoms; the film is strained by +4.0% and −5.0% in the plane and −0.3% along its normal", "values": {"electron_barrier_eV": -0.21, "hole_barrier_eV": 1.81, "work_of_separation_J_per_m2": 1.33, "shortest_distance_across_A": 2.43, "interface_dipole_eV": -1.13}, "standard_errors": {"electron_barrier_eV": 0.21, "hole_barrier_eV": 0.21, "interface_dipole_eV": 0.21}, "definitions": {"electron_barrier_eV": "The substrate's conduction edge less the Fermi level.", "hole_barrier_eV": "The Fermi level less the substrate's valence edge.", "work_of_separation_J_per_m2": "The energy to part the interface into two relaxed slabs, with the film still strained.", "shortest_distance_across_A": "The shortest distance between an atom of the substrate and one of the film.", "interface_dipole_eV": "How far joining raises the film's levels against the substrate's, from where a common vacuum level puts them.", "standard_errors": "Rough allowances for tied endings, a field in a slab, charge in r²SCAN's bands or a semimetal's gap on the k-mesh. They aren't statistical, and leave out the method's own error."}, "search": ["the learned potential PET-MAD, with D3's dispersion, relaxed 32 placings, and has a work of separation of 1.37 J/m² for this one", "InGaN₂ ends, before relaxing and in one cell of its face, in InGaN₂, InGaN₂ at 1.0 Å, InGaN₂ at 3.0 Å", "InGaN₂'s indices are on its ordered cell's axes, and its (110) is the (10-10) face of its parent wurtzite"], "other_endings": [], "bonding": "shortest distance across 2.43 Å (Na–N, the film's atom first); contacts within 1.17 times their covalent radii and 0.7 Å of both atoms' shortest: Na–N 10.9 per nm² at 2.43–2.73 Å, Na–Ga 6.8 per nm² at 2.81–3.28 Å, Na–In 8.2 per nm² at 2.90–3.11 Å", "structure": {"cell_A": [[5.45, 6.736, 0.0], [-5.45, 6.736, 0.0], [0.0, 0.0, 46.08]], "symbols": "N In Ga N N Ga In N N In Ga N N Ga In N N In Ga N N Ga In N N In Ga N N Ga In N N In Ga N N Ga In N N In Ga N N Ga In N N In Ga N N Ga In N N In Ga N N Ga In N N In Ga N N Ga In N N In Ga N N Ga In N N In Ga N N Ga In N N In Ga N N Ga In N N In Ga N N Ga In N N In Ga N N Ga In N N In Ga N N Ga In N N In Ga N N Ga In N Na Na Na Na Na Na Na Na Na Na Na Na Na Na Na Na Na Na Na Na Na Na Na Na", "substrate_atoms": 128, "positions_from_the_learned_potential_A": [[-0.55, 9.53, 7.02], [-2.59, 9.47, 7.12], [2.87, 6.05, 7.34], [4.65, 5.94, 7.0], [1.91, 4.49, 7.82], [-0.04, 4.43, 7.85], [-0.02, 0.95, 7.85], [-3.32, 7.67, 8.01], [-0.55, 11.2, 9.83], [2.73, 4.39, 9.89], [-2.7, 7.71, 9.94], [-0.78, 7.61, 9.92], [1.94, 6.16, 10.76], [-0.01, 6.08, 10.81], [-0.02, 2.64, 10.83], [-3.29, 9.32, 10.89], [4.9, 6.12, 12.71], [2.73, 6.06, 12.75], [-2.72, 9.37, 12.78], [-0.77, 9.28, 12.83], [-3.5, 7.82, 13.66], [0.01, 1.0, 13.71], [0.0, 4.31, 13.75], [2.17, 4.25, 13.78], [-0.55, 7.78, 15.61], [-2.72, 7.72, 15.65], [2.73, 4.29, 15.68], [-0.77, 10.94, 15.73], [1.95, 2.75, 16.56], [0.01, 2.66, 16.61], [0.0, 5.96, 16.65], [2.17, 5.91, 16.68], [-0.55, 9.43, 18.51], [-2.72, 9.38, 18.55], [2.73, 5.95, 18.58], [4.68, 5.86, 18.63], [1.95, 4.4, 19.47], [0.01, 4.32, 19.51], [0.0, 0.88, 19.55], [-3.28, 7.56, 19.58], [-0.55, 11.09, 21.42], [2.73, 4.3, 21.45], [-2.72, 7.6, 21.49], [-0.77, 7.52, 21.53], [1.95, 6.06, 22.37], [0.01, 5.97, 22.42], [0.0, 2.54, 22.45], [-3.28, 9.22, 22.49], [-0.57, 12.75, 24.3], [2.71, 5.96, 24.35], [-2.71, 9.27, 24.37], [-0.76, 9.2, 24.46], [-3.51, 7.74, 25.23], [-0.0, 0.88, 25.25], [0.01, 4.25, 25.34], [2.18, 4.13, 25.41], [-0.56, 7.65, 27.15], [-2.72, 7.62, 27.19], [2.67, 4.21, 27.33], [-0.79, 10.88, 27.48], [1.95, 2.62, 28.34], [0.15, 2.49, 27.78], [-0.18, 5.92, 28.49], [2.08, 5.74, 28.38], [-0.55, 2.8, 7.02], [2.86, 9.47, 7.12], [-2.58, 6.05, 7.34], [-0.8, 5.94, 7.0], [-3.53, 4.49, 7.82], [-0.04, 11.16, 7.85], [-0.02, 7.68, 7.85], [2.13, 7.67, 8.01], [-0.55, 4.47, 9.83], [-2.72, 4.39, 9.89], [2.75, 7.71, 9.94], [4.67, 7.61, 9.92], [-3.51, 6.16, 10.76], [-0.01, 12.81, 10.81], [-0.02, 9.37, 10.83], [2.16, 9.32, 10.89], [-0.55, 6.12, 12.71], [-2.72, 6.06, 12.75], [2.73, 9.37, 12.78], [-0.77, 2.55, 12.83], [1.95, 7.82, 13.66], [0.01, 7.74, 13.71], [0.0, 11.04, 13.75], [-3.28, 4.25, 13.78], [-0.55, 1.04, 15.61], [2.73, 7.72, 15.65], [-2.72, 4.29, 15.68], [-0.77, 4.2, 15.73], [1.95, 9.48, 16.56], [0.01, 9.4, 16.61], [0.0, 12.7, 16.65], [-3.28, 5.91, 16.68], [-0.55, 2.7, 18.51], [2.73, 9.38, 18.55], [-2.72, 5.95, 18.58], [-0.77, 5.86, 18.63], [-3.5, 4.4, 19.47], [0.01, 11.05, 19.51], [0.0, 7.62, 19.55], [2.17, 7.56, 19.58], [-0.55, 4.36, 21.42], [-2.72, 4.3, 21.45], [2.73, 7.6, 21.49], [4.68, 7.52, 21.53], [-3.5, 6.06, 22.37], [0.01, 12.71, 22.42], [0.0, 9.28, 22.45], [2.17, 9.22, 22.49], [-0.57, 6.02, 24.31], [-2.74, 5.95, 24.34], [2.72, 9.25, 24.38], [-0.77, 2.46, 24.45], [1.97, 7.72, 25.3], [0.03, 7.62, 25.26], [-0.03, 10.99, 25.38], [-3.29, 4.12, 25.38], [-0.54, 0.85, 27.16], [2.73, 7.52, 27.32], [-2.72, 4.15, 27.25], [-0.76, 4.08, 27.38], [1.96, 9.34, 28.29], [0.16, 9.27, 27.79], [0.16, 12.67, 28.52], [-3.15, 5.78, 28.2], [-0.08, 9.2, 39.08], [-1.44, 10.88, 36.13], [-0.17, 9.18, 33.09], [-1.67, 10.94, 29.95], [-0.99, 5.83, 39.08], [-2.35, 7.51, 36.13], [-0.81, 5.82, 32.79], [-2.72, 7.48, 30.09], [2.65, 5.83, 39.08], [1.28, 7.51, 36.13], [2.72, 5.82, 33.33], [1.65, 7.59, 30.14], [-1.9, 2.46, 39.08], [-3.26, 4.14, 36.13], [-2.02, 2.63, 33.41], [-2.95, 4.2, 30.05], [1.74, 2.46, 39.08], [0.37, 4.14, 36.13], [1.73, 2.43, 33.38], [1.05, 4.0, 30.24], [-4.62, 5.83, 39.08], [-0.53, 0.77, 36.13], [-4.51, 5.7, 33.15], [-0.66, 0.96, 30.92]], "relaxed_positions_A": [[-0.55, 9.53, 7.02], [-2.59, 9.47, 7.12], [2.87, 6.05, 7.34], [4.65, 5.94, 7.0], [1.91, 4.49, 7.82], [-0.04, 4.43, 7.85], [-0.02, 0.95, 7.85], [-3.32, 7.67, 8.01], [-0.55, 11.2, 9.83], [2.73, 4.39, 9.89], [-2.7, 7.71, 9.94], [-0.78, 7.61, 9.92], [1.94, 6.16, 10.76], [-0.01, 6.08, 10.81], [-0.02, 2.64, 10.83], [-3.29, 9.32, 10.89], [4.9, 6.12, 12.71], [2.73, 6.06, 12.75], [-2.72, 9.37, 12.78], [-0.77, 9.28, 12.83], [-3.5, 7.82, 13.66], [0.01, 1.0, 13.71], [0.0, 4.31, 13.75], [2.17, 4.25, 13.78], [-0.55, 7.78, 15.61], [-2.72, 7.72, 15.65], [2.73, 4.29, 15.68], [-0.77, 10.94, 15.73], [1.95, 2.75, 16.56], [0.01, 2.66, 16.61], [0.0, 5.96, 16.65], [2.17, 5.91, 16.68], [-0.55, 9.43, 18.51], [-2.72, 9.38, 18.55], [2.73, 5.95, 18.58], [4.68, 5.86, 18.63], [1.95, 4.4, 19.47], [0.01, 4.32, 19.51], [0.0, 0.88, 19.55], [-3.28, 7.56, 19.58], [-0.55, 11.09, 21.42], [2.73, 4.3, 21.45], [-2.72, 7.6, 21.49], [-0.77, 7.52, 21.53], [1.95, 6.06, 22.37], [0.01, 5.97, 22.42], [0.0, 2.54, 22.45], [-3.28, 9.22, 22.49], [-0.57, 12.74, 24.3], [2.71, 5.96, 24.36], [-2.71, 9.27, 24.37], [-0.76, 9.21, 24.45], [-3.51, 7.74, 25.23], [-0.0, 0.88, 25.25], [0.0, 4.25, 25.36], [2.18, 4.13, 25.4], [-0.57, 7.64, 27.14], [-2.73, 7.62, 27.21], [2.66, 4.21, 27.34], [-0.79, 10.88, 27.49], [1.95, 2.62, 28.33], [0.14, 2.49, 27.8], [-0.18, 5.92, 28.51], [2.07, 5.75, 28.35], [-0.55, 2.8, 7.02], [2.86, 9.47, 7.12], [-2.58, 6.05, 7.34], [-0.8, 5.94, 7.0], [-3.53, 4.49, 7.82], [-0.04, 11.16, 7.85], [-0.02, 7.68, 7.85], [2.13, 7.67, 8.01], [-0.55, 4.47, 9.83], [-2.72, 4.39, 9.89], [2.75, 7.71, 9.94], [4.67, 7.61, 9.92], [-3.51, 6.16, 10.76], [-0.01, 12.81, 10.81], [-0.02, 9.37, 10.83], [2.16, 9.32, 10.89], [-0.55, 6.12, 12.71], [-2.72, 6.06, 12.75], [2.73, 9.37, 12.78], [-0.77, 2.55, 12.83], [1.95, 7.82, 13.66], [0.01, 7.74, 13.71], [0.0, 11.04, 13.75], [-3.28, 4.25, 13.78], [-0.55, 1.04, 15.61], [2.73, 7.72, 15.65], [-2.72, 4.29, 15.68], [-0.77, 4.2, 15.73], [1.95, 9.48, 16.56], [0.01, 9.4, 16.61], [0.0, 12.7, 16.65], [-3.28, 5.91, 16.68], [-0.55, 2.7, 18.51], [2.73, 9.38, 18.55], [-2.72, 5.95, 18.58], [-0.77, 5.86, 18.63], [-3.5, 4.4, 19.47], [0.01, 11.05, 19.51], [0.0, 7.62, 19.55], [2.17, 7.56, 19.58], [-0.55, 4.36, 21.42], [-2.72, 4.3, 21.45], [2.73, 7.6, 21.49], [4.68, 7.52, 21.53], [-3.5, 6.06, 22.37], [0.01, 12.71, 22.42], [0.0, 9.28, 22.45], [2.17, 9.22, 22.49], [-0.57, 6.02, 24.3], [-2.74, 5.95, 24.36], [2.73, 9.25, 24.38], [-0.77, 2.47, 24.44], [1.96, 7.72, 25.3], [0.02, 7.62, 25.26], [-0.03, 10.99, 25.4], [-3.3, 4.12, 25.36], [-0.55, 0.86, 27.14], [2.73, 7.52, 27.32], [-2.73, 4.15, 27.25], [-0.77, 4.09, 27.39], [1.96, 9.34, 28.27], [0.15, 9.26, 27.81], [0.13, 12.7, 28.53], [-3.18, 5.78, 28.19], [-0.07, 9.19, 39.16], [-1.43, 10.87, 36.21], [-0.19, 9.18, 33.13], [-1.66, 10.92, 29.96], [-0.97, 5.82, 39.16], [-2.34, 7.5, 36.21], [-0.77, 5.8, 32.82], [-2.71, 7.43, 30.11], [2.66, 5.82, 39.16], [1.3, 7.5, 36.21], [2.76, 5.79, 33.44], [1.69, 7.57, 30.16], [-1.88, 2.45, 39.16], [-3.24, 4.13, 36.21], [-2.03, 2.62, 33.49], [-2.94, 4.17, 30.05], [1.75, 2.45, 39.16], [0.39, 4.13, 36.21], [1.72, 2.43, 33.44], [1.03, 3.95, 30.26], [-4.61, 5.82, 39.16], [-0.52, 0.77, 36.21], [-4.45, 5.66, 33.33], [-0.59, 0.85, 31.08]], "largest_force_eV_per_A": 0.037}, "notes_on_the_results": {"warnings": ["The Fermi level has reached r²SCAN's own conduction band, whose carriers hold it back, so the barriers are less sure. The edges are read just behind the relaxed atoms.", "A negative barrier's size isn't reliable, since the edges were corrected after the charge had settled, and the k-mesh misses the band's extremum. It means that there is little or no barrier, and that the other is about the gap."]}, "run_times": ["structure search with the learned potential PET-MAD and D3 (152 atoms): 362 s on 16 vCPUs (AMD EPYC).", "r²SCAN+rVV10 potentials and edges of a bulk crystal in our DFT code (8 atoms): 4 s on 16 vCPUs (AMD EPYC).", "HSE06 band edges of a bulk crystal in our DFT code (8 atoms): 22 s on 16 vCPUs (AMD EPYC).", "r²SCAN+rVV10 relaxation of a slab in our DFT code, 3 runs (24 to 152 atoms): 23 to 423 s each on 16 vCPUs (AMD EPYC, Intel Xeon).", "r²SCAN+rVV10 single point of a slab in our DFT code, 3 runs (24 to 152 atoms): 10 to 341 s each on 16 vCPUs (AMD EPYC, Intel Xeon)."]}